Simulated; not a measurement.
{"formula": "YAgO3", "space_group": "Pbcm", "property": "orbital make-up of the electronic states", "method": {"name": "r²SCAN, with Löwdin's projections of the states", "program": "our DFT code", "known_error": "In our tests on 61 crystals, our DFT code and VASP agreed within 0.05 eV on a centre and 1 point on a share nine times in ten, but another choice of orbitals often changes a share by 10 to 60% of itself, and typically moves a centre by 0.1 eV, or by 0.3 for an early metal's d and 0.7 for a metal's p."}, "notes": ["Our DFT code projects the states on free atoms' orbitals, made orthogonal by Löwdin's method, and our own script averages over energy, so counts and shares are approximate.", "A shell's centre is the mean energy of the middle 80% of its filled states, over all its element's atoms, and its marks are the means around their 10% and 90% points. Its count includes its share of the bonds, so a formally empty shell has one too.", "What a shell has below the lowest energy that is counted, as in the 2s bands of N, O and F, is left out, so its count can be short.", "Energies are from the valence-band top, and states are counted down to −12 eV. A shell may have gaps between its marks, so its centre is a mean and needn't be a level. Weight in a distant band can pull a mark far out, and the centre too.", "The shares of the highest filled and the lowest empty state are means over any states that are degenerate with them. Those within 0.3 eV can differ, since a flatter band nearby can outweigh that state.", "The rest of the states lies in shells that aren't named, such as most elements' outer s, or in no orbital, as between the atoms. Most metals' empty p shells aren't projected on, so their neighbours' counts and shares take in part of that weight.", "The d shell of Y is wide enough to take in part of the neighbours' states, so its weight in the filled states can be too high.", "The remaining notes are on the crystal's structure and ground state.", "In our tests on oxides and fluorides of Cu or Ag that is beyond divalent, the gap in r²SCAN was typically 45 to 65% narrower than HSE06's, which may itself be too wide."], "values": {"filled_shells": {"Y 4d": {"electrons_per_atom": 1.1, "centre_eV": -2.51, "lower_mark_eV": -4.9, "upper_mark_eV": -0.7}, "Ag 4d": {"electrons_per_atom": 9.0, "centre_eV": -4.03, "lower_mark_eV": -5.8, "upper_mark_eV": -1.2}, "O 2p": {"electrons_per_atom": 4.9, "centre_eV": -1.97, "lower_mark_eV": -5.1, "upper_mark_eV": -0.3}}, "shares_within_0.3_eV_of_the_valence_band_top_percent": {"O 2p": 84, "Ag 4d": 12, "Y 4d": 2, "the rest": 2}, "shares_within_0.3_eV_of_the_conduction_band_bottom_percent": {"O 2p": 57, "Ag 4d": 33, "Y 4d": 3, "the rest": 6}, "shares_of_the_highest_filled_state_percent": {"O 2p": 81, "Ag 4d": 16, "the rest": 2}, "shares_of_the_lowest_empty_state_percent": {"O 2p": 55, "Ag 4d": 35, "Y 4d": 3, "the rest": 8}}, "structure": {"cell": {"a": 3.755, "b": 12.71, "c": 5.528}, "sites": [["Y", "4d", 0.2403, 0.0769, 0.25], ["Ag", "4d", 0.434, 0.8282, 0.25], ["O", "4c", 0.2935, 0.25, 0], ["O", "8e", 0.2444, 0.576, 0.5007]], "relaxed_in": "r²SCAN", "starting_structure": "a guess, made by putting other elements into a known structure and scaling its cell"}, "ground_state": {"method": "r²SCAN", "program": "our DFT code", "energy_above_hull_meV_per_atom": 29, "magnetic_order": "none"}, "run_times": {"this_property": ["Our DFT code, r²SCAN single point with density of states (20 atoms, 105 k-points, 750-point k-mesh for the density of states): 26 s on 16 vCPUs (AMD EPYC)."]}}